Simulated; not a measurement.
{"series": "Adsorption of the hydrides of C, N, O and F on fluorinated rutile GeO₂(110), with 5.6 terminal F and 5.6 bridging F per nm²", "what_changes": "the element", "about": "These values are gathered from the members' own records, and the series may have further members that aren't given here. A pair of members is compared in the methods that have both. The methods disagree on it if two put it in opposite orders, each by more than any stated margin, and it's otherwise too close to tell if one is within that margin. Signs are counted likewise. A percentage is null where the mean size is within the margin. Agreement between methods doesn't show that they're right.", "quantities": [{"quantity": "adsorption energy, in eV", "methods_and_checks": ["Plane-wave PAW DFT, with one adsorbate in a periodic slab's cell. A learned potential proposed the poses, r²SCAN+rVV10 relaxed the best, and the other functionals took its lowest structure, which they relaxed again on metals and left as it was elsewhere, so another form may be lower in them. Each value is for the lowest structure found in which the adsorbate stays whole, counted from the clean slab and the free adsorbate, and is negative for binding. A member that reacted in every start, or in effect in its lowest structure, is missing. Reactions weren't searched for and no barrier was calculated, so a member with no remark on a lower product may be only metastable too. Members can also differ in their cell, as each one's coverage shows, and unlike surfaces in their slab's thickness and in how fully they're ended."], "members": [{"member": "CH4", "note": "0.9 per nm²; no bond to the surface; its class is unchecked against measurements", "r²SCAN+rVV10": -0.15, "rev-vdW-DF2": -0.13, "RPBE-D3": -0.15, "HSE06-D3": -0.16, "ωB97M-V": -0.16}, {"member": "NH3", "note": "0.9 per nm²; hydrogen-bonded; its class is unchecked against measurements", "r²SCAN+rVV10": -0.38, "rev-vdW-DF2": -0.38, "RPBE-D3": -0.33, "HSE06-D3": -0.33, "ωB97M-V": -0.34}, {"member": "H2O", "note": "0.9 per nm²; hydrogen-bonded; its class is unchecked against measurements", "r²SCAN+rVV10": -0.35, "rev-vdW-DF2": -0.28, "RPBE-D3": -0.25, "HSE06-D3": -0.29, "ωB97M-V": -0.32}, {"member": "HF", "note": "0.9 per nm²; hydrogen-bonded; its class is unchecked against measurements", "r²SCAN+rVV10": -0.35, "rev-vdW-DF2": -0.26, "RPBE-D3": -0.22, "HSE06-D3": -0.27, "ωB97M-V": -0.31}], "agreement": {"margin": 0.05, "all methods": {"on_each_member's_sign": {"agree": 4, "disagree": 0}, "on_each_pair's_order": {"agree": 3, "disagree": 0, "too_close_to_tell": 3}}, "rev-vdW-DF2 against r²SCAN+rVV10": {"on_each_member's_sign": {"agree": 4, "disagree": 0}, "on_each_pair's_order": {"agree": 3, "disagree": 0, "too_close_to_tell": 3}, "mean_difference": 0.045, "mean_absolute_difference_as_percent_of_the_mean_size": 14.6, "mean_absolute_difference_in_changes_between_members_as_percent_of_their_mean_size": 46.4}, "RPBE-D3 against r²SCAN+rVV10": {"on_each_member's_sign": {"agree": 4, "disagree": 0}, "on_each_pair's_order": {"agree": 3, "disagree": 0, "too_close_to_tell": 3}, "mean_difference": 0.07, "mean_absolute_difference_as_percent_of_the_mean_size": 22.8, "mean_absolute_difference_in_changes_between_members_as_percent_of_their_mean_size": 63.8}, "HSE06-D3 against r²SCAN+rVV10": {"on_each_member's_sign": {"agree": 4, "disagree": 0}, "on_each_pair's_order": {"agree": 3, "disagree": 0, "too_close_to_tell": 3}, "mean_difference": 0.045, "mean_absolute_difference_as_percent_of_the_mean_size": 16.3, "mean_absolute_difference_in_changes_between_members_as_percent_of_their_mean_size": 40.6}, "ωB97M-V against r²SCAN+rVV10": {"on_each_member's_sign": {"agree": 4, "disagree": 0}, "on_each_pair's_order": {"agree": 3, "disagree": 0, "too_close_to_tell": 3}, "mean_difference": 0.025, "mean_absolute_difference_as_percent_of_the_mean_size": 9.8, "mean_absolute_difference_in_changes_between_members_as_percent_of_their_mean_size": 23.2}}}]}